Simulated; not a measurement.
{"series": "Pairs of Si on a site of Al with a defect on a site of Al in α-Al2O3, at the charge 0", "what_changes": "the partner", "about": "These values are gathered from the members' own records, and the series may have further members that aren't given here. A pair of members is compared in the methods that have both. The methods disagree on it if two put it in opposite orders, each by more than any stated margin, and it's otherwise too close to tell if one is within that margin. Signs are counted likewise. A percentage is null where the mean size is within the margin. Agreement between methods doesn't show that they're right.", "quantities": [{"quantity": "the relaxation volume, in Å³", "methods_and_checks": ["Plane-wave PAW DFT, from supercells' stresses, with each method on its own lattice. Against measurements, and as a share of their mean size, HSE06 missed the volumes of 12 dopants in Si, Ge, GaAs and diamond by 20% on average, the pressure shifts of 16 levels in Si, Ge, GaAs and InP by 19%, and the traceless dipoles of 6 defects in Si and diamond by 26%, with every clear sign right. Most of those levels' shifts are largely the band's own. No other host was checked, and so no oxide or nitride."], "members": [{"member": "C on a site of Al", "HSE06": -3.2, "DD-r²SCAN": -3.3, "r²SCAN": -3.0}, {"member": "Ca on a site of Al", "HSE06": 8.6, "DD-r²SCAN": 8.5, "r²SCAN": 8.6}, {"member": "Ge on a site of Al", "HSE06": 8.5, "DD-r²SCAN": 8.3, "r²SCAN": 8.6}, {"member": "Hf on a site of Al", "HSE06": 16.6, "DD-r²SCAN": 16.5, "r²SCAN": 16.6}, {"member": "Mg on a site of Al", "HSE06": 0.9, "DD-r²SCAN": 0.8, "r²SCAN": 0.9, "HSEsol": 0.8}, {"member": "Zn on a site of Al", "HSE06": 1.9, "DD-r²SCAN": 1.8, "r²SCAN": 1.9}, {"member": "Zr on a site of Al", "HSE06": 16.8, "DD-r²SCAN": 16.8, "r²SCAN": 17.1}, {"member": "a vacancy of Al", "HSE06": -0.1, "DD-r²SCAN": -0.2, "r²SCAN": -1.1}], "agreement": {"margin": 0.7, "all methods": {"on_each_member's_sign": {"agree": 7, "disagree": 0, "too_close_to_tell": 1}, "on_each_pair's_order": {"agree": 26, "disagree": 0, "too_close_to_tell": 2}}, "DD-r²SCAN against HSE06": {"on_each_member's_sign": {"agree": 7, "disagree": 0, "too_close_to_tell": 1}, "on_each_pair's_order": {"agree": 26, "disagree": 0, "too_close_to_tell": 2}, "mean_difference": -0.1, "mean_absolute_difference_as_percent_of_the_mean_size": 1.4, "mean_absolute_difference_in_changes_between_members_as_percent_of_their_mean_size": 0.6}, "r²SCAN against HSE06": {"on_each_member's_sign": {"agree": 7, "disagree": 0, "too_close_to_tell": 1}, "on_each_pair's_order": {"agree": 26, "disagree": 0, "too_close_to_tell": 2}, "mean_difference": -0.05, "mean_absolute_difference_as_percent_of_the_mean_size": 2.8, "mean_absolute_difference_in_changes_between_members_as_percent_of_their_mean_size": 4.1}}}]}